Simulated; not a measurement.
{"material": "P2/c ScNbO₄(010) on P4₂/mcm AgTaF₆(001)", "family": "junctions of semiconductors and insulators", "design": {"substrate": "AgTaF6", "film": "ScNbO4", "fit": 1}, "method": "One abrupt interface between two stoichiometric slabs in vacuum, at 0 K, with the film strained to the substrate. Indices are on the axes of each space group's standard setting. Each crystal was relaxed beforehand in r²SCAN+rVV10 in VASP. The learned potential PET-MAD ranked its faces and endings, and with D3 chose the arrangement, and but for magnetic metals and some other magnets set the film's thinning and inner displacements and each slab's far face, which DFT holds as they are. r²SCAN+rVV10 in our DFT code (PAW, 480 eV, dipole correction) relaxed up to 6 Å on each side of the interface, and the same atoms of each slab alone, for up to three pairs of endings. The values are those of the pair with the highest work of separation less the cost of its two cuts, which is the potential's less what the bare slabs gain in DFT. Band edges are those of the unstrained bulk crystals in HSE06, plus any spin–orbit shift from r²SCAN in VASP, lined up by the atoms' potentials in each slab's middle, and followed to the interface along any field there.", "check_against_measurements": {"summary": "The valence offsets were compared with published measurements on 103 pairs, whatever face was measured, and the conduction offsets on 40, many of them derived from measured gaps. They were 0.91 and 0.93 eV off (root mean square). Half of the valence offsets were within 0.38 eV, but 19 missed by over 1 eV, and the worst by 3.9 eV. Sorted afterwards, those with a face that is said to be made neutral by a partly filled plane, or with a warning of a field, did no better than predicting no change, and those with a gap of over 6 eV were about 1.2 eV off. The work and the dipole are unchecked. About a fifth of the library was added after this comparison: most of its magnets, ordered alloys and semimetals, every crystal of over 24 atoms, and those with Pr, Nd or a noble gas.", "properties": {"valence offset": {"bar": "missed, with a mean error in a change of 0.92 eV, against a bar of 0.35 and 1.76 for predicting no change", "least_change_taken_as_resolved": "0.95 eV"}, "conduction offset": {"bar": "missed, with a mean error in a change of 0.70 eV, against a bar of 0.35 and 1.42 for predicting no change", "least_change_taken_as_resolved": "0.95 eV"}}}, "warnings": ["Nothing tests how far the two crystals would react in time, or whether this interface could be grown. Other faces, endings or oxygen contents can give very different values."], "caution": "Some of these results are doubtful; see the notes after them.", "substrate": {"formula": "AgTaF6", "space_group": "P4_2/mcm", "lattice_lengths_A": [4.951, 4.951, 9.277], "face": "(001)", "cells_in_the_ending": 2, "outer_planes_before_relaxing": "Ag, F₄ at 1.0 Å, Ta₂F₄ at 2.3 Å", "on_the_relaxed_bare_face": "each element's outermost atom lies at a depth of 0.0 Å for F, 0.3 Å for Ag and 1.5 Å for Ta", "hse06_gap_eV": 5.2, "r2scan_rvv10_gap_without_spin_orbit_coupling_eV": 3.81, "spin_orbit_coupling_included": true, "bare_ionisation_energy_eV": 8.25, "bare_electron_affinity_eV": 3.05}, "film": {"formula": "ScNbO4", "space_group": "P2/c", "lattice_lengths_A": [4.818, 5.673, 5.089], "face": "(010)", "cells_in_the_ending": 1, "outer_planes_before_relaxing": "O₂, Sc at 0.4 Å, Nb at 1.2 Å, O₂ at 1.6 Å", "on_the_relaxed_bare_face": "each element's outermost atom lies at a depth of 0.0 Å for O, 0.6 Å for Sc and 1.0 Å for Nb", "note": "The lattice lengths are the unstrained crystal's, and the bare levels the strained film's.", "hse06_gap_eV": 5.14, "r2scan_rvv10_gap_without_spin_orbit_coupling_eV": 4.0, "spin_orbit_coupling_included": true, "bare_ionisation_energy_eV": 8.04, "bare_electron_affinity_eV": 2.91}, "fit": "2 cells of ScNbO₄(010) on 2 of AgTaF₆(001), with [100] along [100], in 49.0 Å² and 160 atoms; the film is strained by +3.0% and −2.9% in the plane and −0.4% along its normal", "values": {"valence_offset_eV": 0.84, "conduction_offset_eV": 0.78, "work_of_separation_J_per_m2": 0.87, "shortest_distance_across_A": 2.3, "interface_dipole_eV": 0.63, "alignment": "staggered (type II), with the lower conduction edge in AgTaF₆ and the higher valence edge in ScNbO₄"}, "standard_errors": {}, "definitions": {"valence_offset_eV": "The film's valence edge less the substrate's.", "conduction_offset_eV": "The film's conduction edge less the substrate's.", "work_of_separation_J_per_m2": "The energy to part the interface into two relaxed slabs, with the film still strained.", "shortest_distance_across_A": "The shortest distance between an atom of the substrate and one of the film.", "interface_dipole_eV": "How far joining raises the film's levels against the substrate's, from where a common vacuum level puts them."}, "search": ["the learned potential PET-MAD, with D3's dispersion, relaxed 32 placings, and has a work of separation of 0.88 J/m² for this one", "AgTaF₆(001) is made neutral by a partly filled outer plane, and ends, before relaxing and in 2 cells of its face, in Ag, F₄ at 1.0 Å, Ta₂F₄ at 2.3 Å", "ScNbO₄ ends, before relaxing and in one cell of its face, in O₂, Sc at 0.4 Å, Nb at 1.2 Å, O₂ at 1.6 Å"], "other_endings": [], "bonding": "shortest distance across 2.30 Å (O–Ag, the film's atom first); contacts within 1.17 times their covalent radii and 0.7 Å of both atoms' shortest: O–Ag 4.1 per nm² at 2.30 Å, Sc–F 8.2 per nm² at 2.38–2.51 Å", "structure": {"cell_A": [[4.951, 0.0, 0.0], [0.0, 9.902, 0.0], [0.0, 0.0, 53.76]], "symbols": "Ag F F F F Ta F F Ta F F F F F F Ag Ag F F F F Ta F F Ta F F F F F F Ag Ag F F F F Ta F F Ta F F F F F F Ag Ag F F F F Ta F F Ta F F F F F F Ag O O Sc Nb O O O O Nb Sc O O O O Sc Nb O O O O Nb Sc O O O O Sc Nb O O O O Nb Sc O O O O Sc Nb O O O O Nb Sc O O O O Sc Nb O O O O Nb Sc O O O O Sc Nb O O O O Nb Sc O O O O Sc Nb O O O O Nb Sc O O O O Sc Nb O O O O Nb Sc O O", "substrate_atoms": 64, "positions_from_the_learned_potential_A": [[4.94, 9.87, 7.08], [3.44, 8.21, 7.04], [1.56, 6.42, 7.14], [3.38, 3.41, 7.15], [1.52, 1.6, 7.07], [2.57, 7.23, 8.48], [1.3, 8.68, 8.64], [3.93, 5.93, 8.56], [2.38, 2.61, 8.5], [1.01, 3.9, 8.57], [3.67, 1.17, 8.66], [1.63, 6.36, 9.87], [3.62, 8.28, 9.71], [1.35, 1.55, 9.74], [3.32, 3.49, 9.87], [4.92, 9.88, 10.89], [4.94, 4.94, 10.86], [1.52, 8.39, 11.85], [3.44, 6.47, 11.85], [1.52, 3.44, 11.85], [3.44, 1.52, 11.85], [2.48, 7.43, 13.19], [3.83, 8.78, 13.19], [1.12, 6.07, 13.19], [2.48, 2.48, 13.19], [3.83, 3.83, 13.19], [1.12, 1.12, 13.19], [3.44, 6.47, 14.53], [1.52, 8.39, 14.53], [3.44, 1.52, 14.53], [1.52, 3.44, 14.53], [0.0, 0.0, 15.51], [0.0, 4.95, 15.51], [3.44, 8.39, 16.49], [1.52, 6.47, 16.49], [3.44, 3.44, 16.49], [1.52, 1.52, 16.49], [2.48, 7.43, 17.83], [1.12, 8.78, 17.83], [3.83, 6.07, 17.83], [2.48, 2.48, 17.83], [1.12, 3.83, 17.83], [3.83, 1.12, 17.83], [1.59, 6.45, 19.21], [3.43, 8.37, 19.19], [1.58, 1.51, 19.21], [3.4, 3.45, 19.18], [4.83, 0.12, 20.05], [4.81, 5.1, 20.09], [1.39, 8.45, 21.07], [3.72, 6.86, 21.45], [1.14, 3.31, 21.29], [3.51, 1.72, 21.19], [2.41, 7.76, 22.51], [3.53, 9.25, 22.4], [1.44, 6.11, 22.24], [2.36, 2.47, 22.49], [3.37, 4.09, 22.21], [1.28, 0.94, 22.39], [3.43, 7.1, 24.03], [1.09, 8.29, 23.79], [3.63, 2.01, 23.87], [1.28, 3.19, 23.92], [4.82, 5.15, 23.73], [1.15, 3.67, 46.72], [3.51, 1.71, 46.72], [4.81, 0.22, 46.08], [2.33, 2.69, 45.67], [1.22, 1.19, 45.07], [3.45, 9.14, 45.08], [3.43, 1.72, 43.95], [1.25, 3.65, 43.95], [2.34, 0.21, 43.4], [4.81, 2.68, 42.78], [3.64, 9.31, 42.31], [1.04, 1.01, 42.31], [1.04, 3.48, 41.08], [3.64, 1.9, 41.08], [4.81, 0.21, 40.65], [2.34, 2.69, 39.97], [1.26, 1.14, 39.46], [3.41, 9.19, 39.46], [3.42, 1.76, 38.31], [1.27, 3.61, 38.31], [2.34, 0.21, 37.8], [4.81, 2.69, 37.12], [3.64, 9.32, 36.69], [1.04, 1.0, 36.68], [1.04, 3.48, 35.43], [3.64, 1.9, 35.43], [4.81, 0.21, 34.99], [2.34, 2.69, 34.31], [1.26, 1.14, 33.8], [3.41, 9.19, 33.81], [3.42, 1.76, 32.65], [1.27, 3.61, 32.65], [2.34, 0.21, 32.14], [4.81, 2.69, 31.46], [3.64, 9.32, 31.03], [1.04, 1.0, 31.03], [1.03, 3.48, 29.79], [3.64, 1.9, 29.79], [4.82, 0.21, 29.34], [2.34, 2.69, 28.68], [1.27, 1.15, 28.19], [3.41, 9.18, 28.2], [3.45, 1.78, 27.02], [1.22, 3.6, 26.98], [2.34, 0.21, 26.5], [4.82, 2.6, 25.86], [3.57, 9.28, 25.43], [1.12, 1.05, 25.42], [1.15, 8.62, 46.72], [3.51, 6.66, 46.72], [4.81, 5.17, 46.08], [2.33, 7.64, 45.67], [1.22, 6.14, 45.07], [3.45, 4.19, 45.08], [3.43, 6.67, 43.95], [1.25, 8.6, 43.95], [2.34, 5.16, 43.4], [4.81, 7.64, 42.78], [3.64, 4.36, 42.31], [1.04, 5.96, 42.31], [1.04, 8.43, 41.08], [3.64, 6.85, 41.08], [4.81, 5.16, 40.65], [2.34, 7.64, 39.97], [1.26, 6.09, 39.46], [3.41, 4.24, 39.46], [3.42, 6.71, 38.31], [1.27, 8.56, 38.31], [2.34, 5.16, 37.8], [4.81, 7.64, 37.12], [3.64, 4.37, 36.69], [1.04, 5.95, 36.68], [1.04, 8.43, 35.43], [3.64, 6.85, 35.43], [4.81, 5.16, 34.99], [2.34, 7.64, 34.31], [1.26, 6.09, 33.8], [3.41, 4.24, 33.81], [3.42, 6.71, 32.65], [1.27, 8.56, 32.65], [2.34, 5.16, 32.14], [4.81, 7.64, 31.46], [3.64, 4.37, 31.03], [1.04, 5.95, 31.03], [1.04, 8.42, 29.79], [3.64, 6.84, 29.79], [4.81, 5.16, 29.34], [2.34, 7.63, 28.68], [1.28, 6.08, 28.18], [3.38, 4.25, 28.18], [3.45, 6.72, 26.99], [1.23, 8.55, 27.02], [2.33, 5.16, 26.49], [4.79, 7.71, 25.88], [3.56, 4.25, 25.41], [1.11, 6.07, 25.41]], "relaxed_positions_A": [[4.94, 9.87, 7.08], [3.44, 8.21, 7.04], [1.56, 6.42, 7.14], [3.38, 3.41, 7.15], [1.52, 1.6, 7.07], [2.57, 7.23, 8.48], [1.3, 8.68, 8.64], [3.93, 5.93, 8.56], [2.38, 2.61, 8.5], [1.01, 3.9, 8.57], [3.67, 1.17, 8.66], [1.63, 6.36, 9.87], [3.62, 8.28, 9.71], [1.35, 1.55, 9.74], [3.32, 3.49, 9.87], [4.92, 9.88, 10.89], [4.94, 4.94, 10.86], [1.52, 8.39, 11.85], [3.44, 6.47, 11.85], [1.52, 3.44, 11.85], [3.44, 1.52, 11.85], [2.48, 7.43, 13.19], [3.83, 8.78, 13.19], [1.12, 6.07, 13.19], [2.48, 2.48, 13.19], [3.83, 3.83, 13.19], [1.12, 1.12, 13.19], [3.44, 6.47, 14.53], [1.52, 8.39, 14.53], [3.44, 1.52, 14.53], [1.52, 3.44, 14.53], [0.0, 0.0, 15.51], [0.0, 4.95, 15.51], [3.44, 8.39, 16.49], [1.52, 6.47, 16.49], [3.44, 3.44, 16.49], [1.52, 1.52, 16.49], [2.48, 7.43, 17.83], [1.12, 8.78, 17.83], [3.83, 6.07, 17.83], [2.48, 2.48, 17.83], [1.12, 3.83, 17.83], [3.83, 1.12, 17.83], [1.57, 6.45, 19.19], [3.44, 8.38, 19.16], [1.55, 1.5, 19.18], [3.41, 3.46, 19.16], [4.84, 0.11, 20.12], [4.83, 5.08, 20.19], [1.44, 8.46, 21.04], [3.76, 6.88, 21.43], [1.1, 3.26, 21.29], [3.44, 1.69, 21.14], [2.43, 7.77, 22.5], [3.54, 9.28, 22.4], [1.48, 6.12, 22.2], [2.34, 2.43, 22.49], [3.33, 4.06, 22.17], [1.26, 0.91, 22.38], [3.45, 7.09, 24.0], [1.1, 8.28, 23.76], [3.62, 1.97, 23.83], [1.26, 3.17, 23.91], [4.83, 5.14, 23.68], [1.15, 3.66, 46.7], [3.51, 1.7, 46.7], [4.8, 0.21, 46.06], [2.33, 2.69, 45.66], [1.22, 1.18, 45.05], [3.44, 9.14, 45.06], [3.43, 1.72, 43.94], [1.24, 3.64, 43.94], [2.33, 0.21, 43.39], [4.81, 2.68, 42.76], [3.64, 9.31, 42.3], [1.04, 1.01, 42.29], [1.04, 3.47, 41.07], [3.64, 1.89, 41.06], [4.81, 0.21, 40.63], [2.33, 2.68, 39.95], [1.26, 1.13, 39.44], [3.41, 9.18, 39.44], [3.41, 1.76, 38.29], [1.26, 3.6, 38.29], [2.33, 0.21, 37.78], [4.81, 2.68, 37.1], [3.64, 9.32, 36.67], [1.04, 0.99, 36.67], [1.04, 3.47, 35.41], [3.64, 1.89, 35.41], [4.81, 0.21, 34.98], [2.33, 2.68, 34.3], [1.26, 1.13, 33.79], [3.41, 9.18, 33.79], [3.41, 1.76, 32.64], [1.26, 3.6, 32.64], [2.33, 0.21, 32.13], [4.81, 2.68, 31.45], [3.64, 9.32, 31.02], [1.04, 0.99, 31.01], [1.03, 3.47, 29.76], [3.63, 1.89, 29.77], [4.81, 0.2, 29.33], [2.33, 2.68, 28.66], [1.26, 1.13, 28.16], [3.42, 9.17, 28.16], [3.44, 1.77, 26.99], [1.22, 3.59, 26.94], [2.34, 0.2, 26.47], [4.83, 2.59, 25.85], [3.57, 9.26, 25.39], [1.13, 1.04, 25.38], [1.15, 8.61, 46.7], [3.51, 6.65, 46.7], [4.8, 5.16, 46.06], [2.33, 7.64, 45.66], [1.22, 6.13, 45.05], [3.44, 4.19, 45.06], [3.43, 6.67, 43.94], [1.24, 8.59, 43.94], [2.33, 5.16, 43.39], [4.81, 7.63, 42.76], [3.64, 4.36, 42.3], [1.04, 5.96, 42.29], [1.04, 8.42, 41.07], [3.64, 6.84, 41.06], [4.81, 5.16, 40.63], [2.33, 7.63, 39.95], [1.26, 6.08, 39.44], [3.41, 4.23, 39.44], [3.41, 6.71, 38.29], [1.26, 8.55, 38.29], [2.33, 5.16, 37.78], [4.81, 7.63, 37.1], [3.64, 4.37, 36.67], [1.04, 5.94, 36.67], [1.04, 8.42, 35.41], [3.64, 6.84, 35.41], [4.81, 5.16, 34.98], [2.33, 7.63, 34.3], [1.26, 6.08, 33.79], [3.41, 4.23, 33.79], [3.41, 6.71, 32.64], [1.26, 8.55, 32.64], [2.33, 5.16, 32.13], [4.81, 7.63, 31.45], [3.64, 4.37, 31.02], [1.04, 5.94, 31.01], [1.04, 8.42, 29.76], [3.64, 6.84, 29.76], [4.81, 5.15, 29.32], [2.34, 7.63, 28.66], [1.28, 6.06, 28.15], [3.39, 4.24, 28.15], [3.45, 6.7, 26.96], [1.24, 8.54, 26.99], [2.34, 5.15, 26.47], [4.8, 7.7, 25.86], [3.56, 4.24, 25.38], [1.12, 6.07, 25.38]], "largest_force_eV_per_A": 0.034}, "notes_on_the_results": {"warnings": ["AgTaF₆'s bare levels, and so the dipole, are those of its partly filled plane, and may be far from a real surface's. So may the line-up, where the crystals hardly bond.", "Alone, the slab of AgTaF₆ has rearranged, moving an atom of F by 1.2 Å. Its bare levels are that slab's, and the work is measured against it."]}, "run_times": ["structure search with the learned potential PET-MAD and D3 (160 atoms): 655 s on 16 vCPUs (AMD EPYC).", "r²SCAN+rVV10 potentials and edges of a bulk crystal in our DFT code, 2 runs (12 to 16 atoms): 5 to 7 s each on 16 vCPUs (AMD EPYC).", "HSE06 band edges of a bulk crystal in our DFT code, 2 runs (12 to 16 atoms): 7 to 9 s each on 16 vCPUs (AMD EPYC).", "r²SCAN+rVV10 relaxation of a slab in our DFT code, 3 runs (64 to 160 atoms): 44 to 329 s each on 16 vCPUs (AMD EPYC, Intel Xeon).", "r²SCAN+rVV10 single point of a slab in our DFT code, 3 runs (64 to 160 atoms): 19 to 88 s each on 16 vCPUs (AMD EPYC)."]}